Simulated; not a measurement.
{"formula": "HfMnSi2", "space_group": "Immm", "property": "magnetic ground state among collinear orders", "method": {"name": "r²SCAN", "program": "dft", "known_error": "On metals of V to Ni other than oxides and halides in our tests, it told rightly whether a magnet has a net moment or is an antiferromagnet in 82 of 96, made strong magnets' net moments 14% too large on average, and gave moments to 13 of 22 that have no magnetic order. Its competing phases and elements may have used any of our builds. Put on one zero, their energies agreed within 0.13 meV per atom in nine of ten, but about one magnetic run in fifty ended in another state."}, "notes": ["The moments are spins alone, and a site's is that within a sphere whose radius is about 0.4 of its atom's shortest bond.", "A label such as Hf2 counts that element's sites, in the structure's order.", "The values with spin–orbit coupling rest on a further run, with no atom moved and the spins started along c. All the others leave it out.", "Plain r²SCAN's moments in the antiferromagnetic metals that we tested were about right where the measured ones are large, but 1 to 2 μB too high where those are about 2 μB or less. Plain r²SCAN also gives moments, small or large, to many metals that have no magnetic order."], "caution": "Some of these results are doubtful; see the notes after them.", "structure": {"cell": {"a": 5.104, "b": 7.872, "c": 17.146}, "sites": [["Hf", "4i", 0, 0, 0.1411], ["Hf", "8l", 0, 0.2593, 0.4057], ["Mn", "4g", 0, 0.2511, 0], ["Mn", "8k", 0.25, 0.25, 0.25], ["Si", "4e", 0.2575, 0, 0], ["Si", "4f", 0.2581, 0.5, 0], ["Si", "4i", 0, 0, 0.2991], ["Si", "4j", 0.5, 0, 0.211], ["Si", "8l", 0, 0.3512, 0.1372]], "relaxed_in": "r²SCAN", "starting_structure": "a guess, made by putting other elements into another crystal's structure, and relaxing or resizing it with learned potentials"}, "values": {"magnetic_order": "antiferromagnetic", "kind_of_order_is_decided_in_this_method": true, "net_moment_μB_per_formula_unit": 0.0, "site_moments_μB": {"Hf2": [0.05, -0.05], "Mn1": [2.06, -2.06], "Mn2": [2.1, -2.1]}, "with_spin_orbit": {"sizes_of_spin_moments_μB": {"Mn": 2.08}}, "without_it_on_the_same_k_points": {"sizes_of_spin_moments_μB": {"Mn": 2.08}}, "list_of_orders": [{"order": "the ground state's order (spins opposed in none of the Mn2–Mn2 pairs at 2.54 Å, all of the Mn1–Mn1 pairs at 3.90 Å, all of the Mn2–Mn2 pairs at 3.93 Å and all of the Mn1–Mn2 pairs at 4.46 Å)", "energy_meV_per_magnetic_atom": -25}, {"order": "spins opposed in none of the Mn2–Mn2 pairs at 2.54 Å, none of the Mn1–Mn1 pairs at 3.90 Å, none of the Mn2–Mn2 pairs at 3.93 Å and half of the Mn1–Mn2 pairs at 4.46 Å", "energy_meV_per_magnetic_atom": -11.8}, {"order": "spins opposed in none of the Mn2–Mn2 pairs at 2.54 Å, all of the Mn1–Mn1 pairs at 3.90 Å, all of the Mn2–Mn2 pairs at 3.93 Å and half of the Mn1–Mn2 pairs at 4.46 Å", "energy_meV_per_magnetic_atom": -8.8}, {"order": "parallel spins (1.0 to 2.0 μB on Mn)", "energy_meV_per_magnetic_atom": 0}, {"order": "spins opposed in all of the Mn2–Mn2 pairs at 2.54 Å, all of the Mn1–Mn1 pairs at 3.90 Å, all of the Mn2–Mn2 pairs at 3.93 Å and half of the Mn1–Mn2 pairs at 4.46 Å", "energy_meV_per_magnetic_atom": 160}]}, "ground_state": {"method": "r²SCAN", "program": "dft", "energy_above_hull_meV_per_atom": 0}, "notes_on_the_results": {"notes": ["By their coarse meshes of k-points, the list's energies can be several meV off.", "Spins are parallel out to 2.55 Å, and opposed in all of the Mn1–Mn1 pairs at 3.92 Å and in all of the Mn2–Mn2 pairs at 3.94 Å. The spins form alternating (012) layers, 2.9 Å apart.", "This is the lowest state found from 25 collinear starts. The list's distances and energies, per Mn, are from rougher runs with fewer k-points, on the structure relaxed from parallel spins. With the two compared states relaxed and with the full k-points, this state lies 31 meV per Mn below parallel spins. The list leaves out further states, from −4.3 up."]}}